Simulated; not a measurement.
{"title": "Ordered monolayers of R–SH (R = butyl) on bare Cu(111)", "method": "Plane-wave PAW DFT in VASP 6.6.1, at 0 K with no vibrations. rev-vdW-DF2 relaxed the structures, and r²SCAN+rVV10, optB88-vdW and BEEF-vdW are single points on those. The three vdW-DFs use VASP's recommended PAW datasets at 500 eV, and r²SCAN+rVV10 harder ones at 600 eV. The single points have real-space projectors, a dipole correction and on a metal a finer mesh of k-points than the relaxations. Smearing is Gaussian, of 0.15 eV on a metal and otherwise 0.03, and energies are extrapolated to none. At each density, rigid molecules with extended chains were packed from random starts, the learned potential PET-MAD-S with D3 relaxed and varied the best of those, and DFT relaxed the lowest few. The free molecule is the lowest of up to four conformers, with its chain extended.", "known_errors": "This kind of calculation missed our marks against measured monolayers, each of which was compared at its measured density, or else at the one with the lowest energy per molecule. For 33 layers the change of work function was off by 0.5 to 0.6 eV (69 to 87%, by the functional), mostly too negative, which is about as poor as guessing one value. Only 8 of those were measured from a clean face, and there rev-vdW-DF2 was off by 0.4 eV (56%). The tilts of 22 were off by 23° (109%), mostly too large. The thicknesses of 13 were off by 18%, and the densities of 18 by 19%, both mostly too small. The energies are unchecked. A second, harder search of 55 random layers found a packing over 0.1 eV lower for 3 of them, by up to 0.3 eV (16%). It moved their changes of work function, which depend strongly on the packing, by about 0.14 eV (12%) on average, and by up to 1.6 eV. Finer k-points moved 16 layers' energies by at most 0.02 eV (0.3% on average). The layer is a perfect crystal with at most three molecules in its cell, on a flat face. So small a cell can space the heads unevenly, which overstates a layer's crowding. A real layer has disordered chains, domains and pinholes, and may rebuild the face, as thiolates do on Cu, Ag and Au by binding adatoms. The search started from the stated form of the head, with acidic protons free to move, so another form may be lower. No barrier to forming the layer, or to its falling apart, was calculated. The energies leave out the entropy that a gas loses on binding, and any solvent, so they don't by themselves say which density forms. ", "face": {"name": "bare Cu(111)", "made": "The slab was cut from the bulk crystal, with 4 atomic layers. The lowest 2 are held at the bulk's places. It keeps the lattice constants of r²SCAN+rVV10, and was relaxed again in each layer's own cell."}, "molecule": {"formula": "C₄H₁₀S", "smiles": "SCCCC", "R": "butyl"}, "equation": "R–SH → RS* + ½ H₂", "notation": "* marks what is on the face, and a negative energy is downhill from the clean face and the gas. A tilt is from the face's normal, and the thickness runs from the clean face's highest atom to each molecule's highest, both other than H, and is averaged over the cell's molecules. The change of work function is that of the vacuum level over the face, against that under the slab.", "layers": [{"molecules_per_nm²": 5.21, "area_per_molecule_Å²": 19.2, "molecules_in_the_cell": 2, "k_points": "5×10", "energy_of_the_equation_per_molecule_eV": {"rev-vdW-DF2": -1.36, "r²SCAN+rVV10": -1.59, "optB88-vdW": -1.47, "BEEF-vdW": -0.87}, "energy_per_area_in_rev-vdW-DF2_eV_per_nm²": -7.1, "change_of_work_function_eV": {"rev-vdW-DF2": -1.46, "r²SCAN+rVV10": -1.5, "optB88-vdW": -1.4, "BEEF-vdW": -1.28}, "work_function_of_the_clean_slab_eV": {"rev-vdW-DF2": 5.07, "r²SCAN+rVV10": 4.95, "optB88-vdW": 5.08, "BEEF-vdW": 4.99}, "tilt_of_each_tail_degrees": [33, 37], "thickness_Å": 6.2, "gauche_bonds_within_the_cell's_tails": 0, "each_molecule's_bonds_to_the_face_Å": ["S–Cu 2.28, S–Cu 2.29, S–Cu 2.83", "S–Cu 2.29, S–Cu 2.37, S–Cu 2.40"], "packings_relaxed_with_the_potential": 80, "DFT's_other_packings_above_it_eV_per_molecule": [0.01, 0.07]}, {"molecules_per_nm²": 4.55, "area_per_molecule_Å²": 22.0, "molecules_in_the_cell": 1, "k_points": "8×9", "energy_of_the_equation_per_molecule_eV": {"rev-vdW-DF2": -1.37, "r²SCAN+rVV10": -1.59, "optB88-vdW": -1.49, "BEEF-vdW": -0.93}, "energy_per_area_in_rev-vdW-DF2_eV_per_nm²": -6.3, "change_of_work_function_eV": {"rev-vdW-DF2": -1.19, "r²SCAN+rVV10": -1.22, "optB88-vdW": -1.1, "BEEF-vdW": -1.02}, "work_function_of_the_clean_slab_eV": {"rev-vdW-DF2": 5.06, "r²SCAN+rVV10": 4.94, "optB88-vdW": 5.07, "BEEF-vdW": 4.98}, "tilt_of_each_tail_degrees": [40], "thickness_Å": 5.9, "gauche_bonds_within_the_cell's_tails": 0, "each_molecule's_bonds_to_the_face_Å": ["S–Cu 2.28, S–Cu 2.29, S–Cu 2.83"], "packings_relaxed_with_the_potential": 56, "DFT's_other_packings_above_it_eV_per_molecule": [0.05, 0.07]}, {"molecules_per_nm²": 3.64, "area_per_molecule_Å²": 27.4, "molecules_in_the_cell": 1, "k_points": "7×10", "energy_of_the_equation_per_molecule_eV": {"rev-vdW-DF2": -1.39, "r²SCAN+rVV10": -1.63, "optB88-vdW": -1.48, "BEEF-vdW": -0.92}, "energy_per_area_in_rev-vdW-DF2_eV_per_nm²": -5.1, "change_of_work_function_eV": {"rev-vdW-DF2": -1.01, "r²SCAN+rVV10": -1.04, "optB88-vdW": -0.95, "BEEF-vdW": -0.87}, "work_function_of_the_clean_slab_eV": {"rev-vdW-DF2": 5.07, "r²SCAN+rVV10": 4.95, "optB88-vdW": 5.08, "BEEF-vdW": 4.98}, "tilt_of_each_tail_degrees": [57], "thickness_Å": 5.0, "gauche_bonds_within_the_cell's_tails": 0, "each_molecule's_bonds_to_the_face_Å": ["S–Cu 2.28, S–Cu 2.29, S–Cu 2.88"], "packings_relaxed_with_the_potential": 55, "DFT's_other_packings_above_it_eV_per_molecule": [0.05, 0.06]}], "between_the_densities": {"molecules_per_nm²_with_the_lowest_energy_per_molecule": {"rev-vdW-DF2": 3.64, "r²SCAN+rVV10": 3.64, "optB88-vdW": 4.55, "BEEF-vdW": 4.55}, "one_density_is_within_0.05_eV_of_the_lowest_in_every_method": true, "energy_of_each_added_molecule_eV": {"from 3.64 to 4.55 per nm²": {"rev-vdW-DF2": -1.3, "r²SCAN+rVV10": -1.4, "optB88-vdW": -1.5, "BEEF-vdW": -1.0}, "from 4.55 to 5.21 per nm²": {"rev-vdW-DF2": -1.3, "r²SCAN+rVV10": -1.6, "optB88-vdW": -1.3, "BEEF-vdW": -0.4}}, "note": "An added molecule's energy is a small difference between two layers, which magnifies their errors several times."}, "structure_of_one_layer": {"molecules_per_nm²": 4.55, "cell_Å": [[-2.518, 4.36, 0.0], [-3.776, -2.18, 0.0], [0.0, 0.0, 30.0]], "atoms_Å": ["Cu -2.52 1.45 1.00 held", "Cu -1.26 0.73 3.06 held", "Cu 0.03 -0.00 5.12", "Cu -5.00 1.49 7.29", "Cu -1.26 -0.73 1.00 held", "Cu -2.52 2.91 3.06 held", "Cu -1.24 2.19 5.14", "Cu -3.71 -0.73 7.15", "Cu -3.78 -0.73 1.00 held", "Cu -2.52 -1.45 3.06 held", "Cu -3.76 2.16 5.17", "Cu -2.47 1.43 7.30", "Cu -5.04 1.45 1.00 held", "Cu -3.78 0.73 3.06 held", "Cu -2.49 0.02 5.15", "Cu -1.22 -0.71 7.16", "S -5.42 0.28 9.17", "C -6.85 0.88 10.20", "C -6.42 1.93 11.21", "C -7.59 2.30 12.13", "C -7.23 3.38 13.16", "H -7.26 -0.02 10.68", "H -7.64 1.28 9.53", "H -5.58 1.55 11.82", "H -6.07 2.83 10.68", "H -8.43 2.65 11.50", "H -7.95 1.40 12.65", "H -6.45 3.02 13.85", "H -8.11 3.67 13.76", "H -6.84 4.28 12.66"]}, "run_times": ["rev-vdW-DF2 relaxation of a molecule in VASP, with the learned potential PET-MAD-S choosing the steps, 2 runs (15 atoms): 190 to 277 s each on 32 vCPUs (AMD EPYC).", "single points of a molecule in VASP, in rev-vdW-DF2, optB88-vdW, BEEF-vdW (15 atoms): 207 s on 32 vCPUs (Intel Xeon).", "single points of a molecule in VASP, in r²SCAN+rVV10 (15 atoms): 176 s on 32 vCPUs (Intel Xeon).", "rev-vdW-DF2 relaxation of a molecule in VASP, with the learned potential PET-MAD-S choosing the steps (2 atoms): 160 s on 8 vCPUs (AMD EPYC).", "single points of a molecule in VASP, in rev-vdW-DF2, optB88-vdW, BEEF-vdW (2 atoms): 206 s on 8 vCPUs (AMD EPYC).", "single points of a molecule in VASP, in r²SCAN+rVV10 (2 atoms): 183 s on 8 vCPUs (AMD EPYC).", "search over packings with the learned potential PET-MAD-S and D3 (56 atoms): 365 s on 32 vCPUs (AMD EPYC).", "rev-vdW-DF2 relaxation in VASP, with the learned potential PET-MAD-S choosing the steps, 3 runs (56 atoms): 1,680 to 10,230 s each on 32 vCPUs (AMD EPYC).", "rev-vdW-DF2 relaxation in VASP, with the learned potential PET-MAD-S choosing the steps, 13 runs (16 to 34 atoms): 489 to 1,863 s each on 16 vCPUs (AMD EPYC).", "single points in VASP, in rev-vdW-DF2, optB88-vdW, BEEF-vdW (56 atoms): 1,507 s on 32 vCPUs (AMD EPYC).", "single points in VASP, in r²SCAN+rVV10, 6 runs (16 to 56 atoms): 574 to 1,733 s each on 32 vCPUs (AMD EPYC).", "single points in VASP, in rev-vdW-DF2, with spin (56 atoms): 740 s on 32 vCPUs (AMD EPYC).", "single points in VASP, in rev-vdW-DF2, optB88-vdW, BEEF-vdW, 7 runs (16 to 34 atoms): 885 to 2,255 s each on 16 vCPUs (AMD EPYC).", "search over packings with the learned potential PET-MAD-S and D3, 2 runs (30 to 34 atoms): 180 to 349 s each on 16 vCPUs (AMD EPYC).", "single points in VASP, in rev-vdW-DF2, with spin, 2 runs (30 to 34 atoms): 814 to 866 s each on 16 vCPUs (AMD EPYC, Intel Xeon)."]}